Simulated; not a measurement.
{"formula": "K2UO2Se2", "space_group": "C2/m", "property": "orbital make-up of the electronic states", "method": {"name": "r²SCAN, with Löwdin's projections of the states", "program": "our DFT code", "known_error": "In our tests on 61 crystals, our DFT code and VASP agreed within 0.05 eV on a centre and 1 point on a share nine times in ten, but another choice of orbitals often changes a share by 10 to 60% of itself, and typically moves a centre by 0.1 eV, or by 0.3 for an early metal's d and 0.7 for a metal's p."}, "notes": ["Our DFT code projects the states on free atoms' orbitals, made orthogonal by Löwdin's method, and our own script averages over energy, so counts and shares are approximate.", "A shell's centre is the mean energy of the middle 80% of its filled states, over all its element's atoms, and its marks are the means around their 10% and 90% points. Its count includes its share of the bonds, so a formally empty shell has one too.", "What a shell has below the lowest energy that is counted, as in the 2s bands of N, O and F, is left out, so its count can be short.", "Energies are from the valence-band top, and states are counted down to −12 eV, or −17 for K 3p. A shell may have gaps between its marks, so its centre is a mean and needn't be a level. Weight in a distant band can pull a mark far out, and the centre too.", "In reality the 5f states of U are much changed by spin–orbit coupling and by correlation, which are left out, so their figures are only a rough guide.", "The shares of the highest filled and the lowest empty state are means over any states that are degenerate with them. Those within 0.3 eV can differ, since a flatter band nearby can outweigh that state.", "The rest of the states lies in shells that aren't named, such as most elements' outer s, or in no orbital, as between the atoms. Most metals' empty p shells aren't projected on, so their neighbours' counts and shares take in part of that weight.", "The d shell of U is wide enough to take in part of the neighbours' states, so its weight in the filled states can be too high.", "These states are calculated without spin–orbit coupling, which would split Se 4p.", "The remaining notes are on the crystal's structure and ground state.", "The gap in r²SCAN is typically 20 to 30% too narrow, by our tests.", "With spin–orbit coupling a gap in r²SCAN is usually too narrow, so it needn't be nearer the real one than the gap without."], "values": {"filled_shells": {"K 3p": {"electrons_per_atom": 6.0, "centre_eV": -12.68, "lower_mark_eV": -12.8, "upper_mark_eV": -12.5}, "U 6d": {"electrons_per_atom": 2.3, "centre_eV": -3.58, "lower_mark_eV": -9.1, "upper_mark_eV": -1.1}, "U 5f": {"electrons_per_atom": 2.7, "centre_eV": -2.27, "lower_mark_eV": -3.6, "upper_mark_eV": -0.4}, "O 2p": {"electrons_per_atom": 4.3, "centre_eV": -3.82, "lower_mark_eV": -4.4, "upper_mark_eV": -2.4}, "Se 4p": {"electrons_per_atom": 4.7, "centre_eV": -0.89, "lower_mark_eV": -2.0, "upper_mark_eV": -0.1}}, "shares_within_0.3_eV_of_the_valence_band_top_percent": {"Se 4p": 79, "O 2p": 8, "U 5f": 7, "U 6d": 2, "the rest": 3}, "shares_within_0.3_eV_of_the_conduction_band_bottom_percent": {"U 5f": 96, "Se 4p": 2, "U 6d": 1, "the rest": 1}, "shares_of_the_highest_filled_state_percent": {"Se 4p": 85, "O 2p": 9, "U 6d": 3, "the rest": 3}, "shares_of_the_lowest_empty_state_percent": {"U 5f": 98, "Se 4p": 1, "the rest": 1}}, "structure": {"cell": {"a": 12.731, "b": 4.216, "c": 7.569, "beta": 120.9}, "sites": [["K", "4i", 0.1837, 0, 0.7121], ["U", "2a", 0, 0, 0], ["O", "4i", 0.1603, 0, 0.0703], ["Se", "4i", 0.4531, 0, 0.7154]], "relaxed_in": "r²SCAN", "starting_structure": "a guess, made by putting other elements into another crystal's structure, and relaxing or resizing it with learned potentials"}, "ground_state": {"method": "r²SCAN", "program": "our DFT code", "energy_above_hull_meV_per_atom": 0, "magnetic_order": "none"}, "notes_on_the_results": {"notes": ["The highest energy at which K 3p holds most of the states is −12.39 eV, and the next band begins 0.85 eV above that."]}, "run_times": {"this_property": ["Our DFT code, r²SCAN single point with density of states (7 atoms, 7×7×7 k-mesh, 15×15×15 k-mesh for the density of states): 25 s on 16 vCPUs (AMD EPYC)."]}}